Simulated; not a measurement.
{"subject": "Segregation of Ar to the Σ9 (114)[1-10] symmetric tilt boundary of Mo (bcc)", "series": ["Guests at the Σ9 (114)[1-10] symmetric tilt boundary of Mo (bcc), in which the guest changes", "Ar at the grain boundaries of Mo (bcc), in which the boundary changes", "Ar at the Σ9 (114)[1-10] symmetric tilt boundary of bcc metals, in which the host changes"], "method": "Plane-wave PAW r²SCAN, at a cutoff of 450 eV, with no spin–orbit coupling, zero-point energy or entropy. The periodic cell has 144 sites and one guest for every 0.84 nm² of the boundary, 8.9 Å from its images. Its size is fixed, and its second boundary, whose atoms are held, is 13.6 Å away. The learned potential PET-MAD proposed forms at the boundary from 68 starts. r²SCAN relaxed 7 of those forms, mostly the likeliest to be lowest. The perfect crystal, in a cell of 128 sites, was searched likewise. The starts had the guest both on sites and in holes, and an atom that it replaces goes to the perfect crystal. A guest beside a vacancy wasn't tried, and a large one may lie lower there. Relaxations ran to 0.015 eV/Å, looser than the program's default, on 5 k-points with a Gaussian smearing of 0.25 eV. Each energy is a single point on 24 k-points, at a smearing of 0.15 eV, with a search for lower electronic states, extrapolated to no smearing. In those the program solves a few k-points and interpolates to the rest, which isn't its default, and the search's trials take a coarser mesh. The other cells' meshes are about as dense. The other methods are such single points on r²SCAN's lowest structures, scaled to their own volume of Mo: PBEsol (330 eV, lengths × 0.9932) and RPBE (330 eV, lengths × 1.008). Neighbours are an element's atoms up to 1.25 times as far as its nearest. A segregation energy is a form's energy less that of the guest's lowest form in the perfect crystal, so a negative one means that the boundary binds it. Whether the guest would dissolve or precipitate isn't tested.", "known_errors": "In our tests on 14 cases in metals, twice the area moved the lowest segregation energy by 0.04 eV on average (6% of the mean size, and at most 0.20 eV), and the change in the work of separation by 0.05 eV on average (5% of the mean size, and at most 0.39 eV). Harder searches on other potentials found a form over 0.05 eV lower, in the bulk or at the boundary, in none of 40 random cases, and on the faces in 1 of 40.", "lab_check": "This sort missed its lab check, of segregation energies in metals. Differences between guests' enthalpies in one metal were off by 0.43 eV, or 139% of their measured size. The median of three of our higher-energy boundaries stood for a polycrystal. Ours is the lowest site's energy at 0 K, while a measurement is made hot, and averages over many sites.", "clean_boundary": {"method": "r²SCAN", "crystal": "bcc", "sigma": 9, "disorientation_deg": 38.94, "energy_J_m2": 2.092, "excess_volume_A": 0.28, "work_of_separation_J_m2": 4.62, "roomiest_hole_radius_A": 2.16, "roomiest_hole_radius_in_the_bulk_A": 1.76, "repeat_in_coincidence_cells": 1, "found_by": "A search of 4,079 trials on interatomic potentials, ranked by the learned PET-MAD, varied the grains' slide, the boundary's number of atoms and its repeat, at the crystal's composition. r²SCAN relaxed the lowest candidates, and this is the lowest of those that ended soundly, or the simplest that ties with it."}, "in_the_perfect_crystal": [{"form": "in place of Mo", "r²SCAN": {"site_without_the_guest": {"neighbours": "14 Mo at a mean 2.91 Å", "Voronoi_volume_A3": 15.6}, "guest_to_neighbours_A": {"Mo": [2.77, 2.77, 2.77, 2.77, 2.78, 2.78, 2.78, 2.78, 3.2, 3.2, 3.2, 3.2, 3.2, 3.2]}, "guest_Voronoi_volume_A3": 16.4, "largest_move_of_the_host_A": 0.05, "guest_Bader_charge_e": -0.3}}], "at_the_boundary": [{"form": "in place of Mo, 0.3 Å from the plane (the roomiest site)", "such_places_per_nm2": 4.75, "r²SCAN": {"site_without_the_guest": {"neighbours": "12 Mo at a mean 3.05 Å", "Voronoi_volume_A3": 19.3}, "guest_to_neighbours_A": {"Mo": [2.53, 3.05, 3.1, 3.13, 3.13, 3.14, 3.14, 3.14, 3.14]}, "guest_Voronoi_volume_A3": 20.5, "largest_move_of_the_host_A": 0.16, "guest_Bader_charge_e": -0.19, "segregation_energy_eV": -2.71}}, {"form": "in place of Mo, 2.1 Å from the plane", "such_places_per_nm2": 4.75, "r²SCAN": {"site_without_the_guest": {"neighbours": "13 Mo at a mean 2.90 Å", "Voronoi_volume_A3": 16.2}, "guest_off_that_site_A": 0.58, "guest_to_neighbours_A": {"Mo": [2.46, 2.5, 3.06]}, "guest_Voronoi_volume_A3": 19.6, "largest_move_of_the_host_A": 0.71, "guest_Bader_charge_e": -0.22, "segregation_energy_eV": -2.3}}, {"form": "in place of Mo, 1.4 Å from the plane", "such_places_per_nm2": 4.75, "r²SCAN": {"site_without_the_guest": {"neighbours": "9 Mo at a mean 2.82 Å", "Voronoi_volume_A3": 16.7}, "guest_off_that_site_A": 0.65, "guest_to_neighbours_A": {"Mo": [2.45, 2.5, 3.03]}, "guest_Voronoi_volume_A3": 19.6, "largest_move_of_the_host_A": 0.32, "guest_Bader_charge_e": -0.23, "segregation_energy_eV": -2.3}}, {"form": "in place of Mo, 1.3 Å from the plane", "such_places_per_nm2": 4.75, "r²SCAN": {"site_without_the_guest": {"neighbours": "11 Mo at a mean 2.84 Å", "Voronoi_volume_A3": 16.3}, "guest_off_that_site_A": 0.48, "guest_to_neighbours_A": {"Mo": [2.47, 2.51, 2.66, 2.66, 2.89, 2.89]}, "guest_Voronoi_volume_A3": 17.7, "largest_move_of_the_host_A": 0.24, "guest_Bader_charge_e": -0.29, "segregation_energy_eV": -1.52}}, {"form": "in place of Mo, 1.5 Å from the plane", "such_places_per_nm2": 4.75, "r²SCAN": {"site_without_the_guest": {"neighbours": "13 Mo at a mean 2.89 Å", "Voronoi_volume_A3": 15.7}, "guest_off_that_site_A": 0.57, "guest_to_neighbours_A": {"Mo": [2.47, 2.49, 2.64, 2.64, 2.89, 2.9]}, "guest_Voronoi_volume_A3": 17.5, "largest_move_of_the_host_A": 0.63, "guest_Bader_charge_e": -0.3, "segregation_energy_eV": -1.5}}, {"form": "interstitial, on the plane", "such_places_per_nm2": 9.5, "r²SCAN": {"nearest_site_of_the_clean_cell_A": 1.46, "guest_to_neighbours_A": {"Mo": [2.38, 2.47, 2.48, 2.53, 2.63, 2.64, 2.92]}, "guest_Voronoi_volume_A3": 15.6, "largest_move_of_the_host_A": 0.97, "guest_Bader_charge_e": -0.37, "segregation_energy_eV": -1.49}}, {"form": "in place of Mo, on the plane (the tightest site)", "such_places_per_nm2": 4.75, "r²SCAN": {"site_without_the_guest": {"neighbours": "11 Mo at a mean 2.78 Å", "Voronoi_volume_A3": 15.1}, "guest_off_that_site_A": 1.41, "guest_to_neighbours_A": {"Mo": [2.42, 2.43, 2.53, 2.71, 2.79]}, "guest_Voronoi_volume_A3": 18.8, "largest_move_of_the_host_A": 0.88, "guest_Bader_charge_e": -0.28, "segregation_energy_eV": -1.43}}], "lowest_form": {"segregation_energy_eV": {"r²SCAN": -2.71, "PBEsol": -2.23, "RPBE": -2.44}, "agreement": "The methods agree on the sign. In r²SCAN, PBEsol and RPBE the boundary binds the guest. They span 0.48 eV, or 18% of the largest."}, "cohesion": {"method": "The cell is parted at the weakest cut that was found for the clean boundary (others may be as weak) by 13 Å of vacuum, with a dipole correction, and relaxed. The change in the work of separation is the guest's energy on the faces less that in its lowest form at the boundary (Rice and Wang's measure), so a positive one strengthens it and a negative one embrittles it. This is ideal brittle parting, with no plasticity, and it matters only as far as the guest gathers there. r²SCAN relaxed 9 of the potential's forms on the faces.", "lab_check": "This sort passed its lab check, of the sign of a guest's effect on cohesion in metals. Most of those measurements are loose, and the size of the change is unchecked.", "with_the_guest_in_its_lowest_form_on_or_just_under_either_face": {"form": "added, 2.9 Å beyond the outermost plane of a face", "r²SCAN": {"guest_to_neighbours_A": {"Mo": [2.91]}, "largest_move_of_the_host_A": 0.04, "guest_Bader_charge_e": -0.02, "change_in_work_function_eV": -0.31, "segregation_energy_eV": -8.64}, "change_in_work_of_separation_eV_per_guest": {"r²SCAN": -5.92, "PBEsol": -5.7, "RPBE": -5.94}, "at_this_coverage": {"r²SCAN": {"J_m2": -1.13, "percent_of_the_clean_work": -24.4}}, "agreement": "The methods agree on the sign. In r²SCAN, PBEsol and RPBE it lowers the work of separation of the boundary. They span 0.24 eV, or 4% of the largest."}, "with_the_guest_left_where_that_cut_finds_it": {"form": "2.8 Å beyond the outermost plane of a face, with one Mo site left empty 4.2 Å away", "r²SCAN": {"site_without_the_guest": {"neighbours": "8 Mo at a mean 2.81 Å"}, "guest_off_that_site_A": 4.23, "guest_to_neighbours_A": {"Mo": [2.88]}, "largest_move_of_the_host_A": 0.34, "guest_Bader_charge_e": -0.02, "change_in_work_function_eV": -0.45, "segregation_energy_eV": -7.73}, "change_in_work_of_separation_eV_per_guest": {"r²SCAN": -5.02, "PBEsol": -4.75, "RPBE": -5.14}, "at_this_coverage": {"r²SCAN": {"J_m2": -0.95, "percent_of_the_clean_work": -20.7}}, "agreement": "The methods agree on the sign. In r²SCAN, PBEsol and RPBE it lowers the work of this parting, which isn't the easiest. They span 0.39 eV, or 8% of the largest."}}, "structure": {"about": "The lowest form at the boundary, relaxed in r²SCAN, in Å, from the guest outwards. The boundary is normal to z.", "cell": [[8.912, 0.0, 0.0], [0.0, 9.452, 0.0], [0.0, 0.0, 27.294]], "atoms": "Ar 0.00 0.00 0.00; Mo 0.00 -2.53 0.01; Mo 0.00 2.70 1.42; Mo 0.00 2.79 -1.36; Mo -2.27 2.15 0.02; Mo 2.27 2.15 0.02; Mo 2.28 0.57 -2.07; Mo -2.29 0.57 -2.07; Mo 2.28 0.50 2.10; Mo -2.28 0.50 2.10; Mo 0.00 -1.50 -2.79; Mo 0.00 -1.56 2.83; Mo 2.27 -2.04 -1.38; Mo -2.27 -2.04 -1.38; Mo 2.27 -2.09 1.43; Mo -2.27 -2.09 1.43; Mo 0.00 1.14 -3.48; Mo 0.00 1.05 3.54; Mo 4.45 -0.03 0.08; Mo 0.00 -4.16 -1.95; Mo 0.00 -4.24 1.96; Mo 2.22 3.17 2.81; Mo -2.22 3.17 2.81; Mo 2.22 3.25 -2.75; Mo -2.22 3.26 -2.75; Mo 2.23 -0.94 -4.25; Mo -2.24 -0.93 -4.25; Mo 2.23 -1.02 4.30; Mo -2.24 -1.02 4.30; Mo -4.46 -2.64 0.01; Mo 2.19 -4.71 0.17; Mo -2.20 -4.71 0.18; Mo 4.45 2.68 1.39; Mo 4.45 2.75 -1.34; Mo 4.45 -1.50 -2.77; Mo 2.23 -3.61 -3.46; Mo -2.23 -3.61 -3.46; Mo 4.45 -1.57 2.81; Mo 2.22 -3.69 3.49; Mo -2.23 -3.69 3.49; Mo 0.00 3.70 4.30; Mo 0.00 3.79 -4.25; Mo 2.22 1.67 -4.97; Mo -2.22 1.68 -4.97; Mo 2.22 1.59 5.02; Mo -2.22 1.59 5.02; Mo 4.45 1.12 -3.43; Mo 4.45 1.04 3.47; Mo 0.00 -0.42 -5.73; Mo 0.00 -0.52 5.76; Mo 0.00 -3.05 -4.94; Mo 0.00 -3.14 4.97; Mo 4.45 -4.17 -2.04; Mo 4.45 -4.25 2.05; Mo 0.00 2.19 -6.42; Mo 0.00 2.10 6.47; Mo 4.45 3.70 4.28; Mo 4.45 3.78 -4.24; Mo 2.22 -2.54 -6.42; Mo -2.23 -2.54 -6.42; Mo 4.45 -0.43 -5.72; Mo 4.45 -0.52 5.76; Mo 2.22 -2.63 6.46; Mo -2.23 -2.63 6.46; Mo 4.45 -3.06 -4.97; Mo 4.45 -3.15 5.00; Mo 2.22 4.21 5.76; Mo -2.22 4.21 5.76; Mo 2.22 4.30 -5.71; Mo -2.22 4.30 -5.71; Mo 2.23 0.11 -7.21; Mo -2.23 0.11 -7.21; Mo 2.23 0.01 7.26; Mo -2.23 0.01 7.26; Mo 4.45 2.19 -6.41; Mo 4.45 2.10 6.46; Mo 0.00 -2.01 -7.92; Mo 0.00 -2.11 7.96; Mo 0.00 -4.62 -7.21; Mo 0.00 -4.71 7.26; Mo 2.23 2.72 -7.93; Mo -2.23 2.72 -7.93; Mo 2.23 2.63 7.97; Mo -2.23 2.63 7.97; Mo 0.00 0.63 -8.69; Mo 0.00 0.52 8.72; Mo 4.45 -2.01 -7.92; Mo 4.45 -2.10 7.96; Mo 4.45 -4.62 -7.21; Mo 4.45 -4.71 7.25; Mo 2.23 -1.50 -9.38; Mo -2.23 -1.50 -9.38; Mo 4.45 0.63 -8.69; Mo 4.45 0.52 8.72; Mo 2.22 -1.60 9.43; Mo -2.23 -1.60 9.43; Mo 2.23 -4.10 -8.69; Mo -2.23 -4.10 -8.69; Mo 0.00 3.23 -9.38; Mo 2.23 -4.20 8.71; Mo -2.23 -4.20 8.71; Mo 0.00 3.13 9.43; Mo 2.23 1.16 -10.17; Mo -2.23 1.16 -10.17; Mo 2.23 1.06 10.22; Mo -2.23 1.06 10.22; Mo 0.00 -3.56 -10.17; Mo 0.00 -3.66 10.22; Mo 4.45 3.23 -9.38; Mo 4.45 3.13 9.43; Mo 0.00 -0.96 -10.87; Mo 0.00 -1.06 10.93; Mo 4.45 -3.57 -10.17; Mo 2.23 3.76 -10.87; Mo -2.23 3.76 -10.87; Mo 4.45 -3.67 10.22; Mo 2.23 3.66 10.93; Mo -2.23 3.66 10.93; Mo 0.00 1.63 11.63; Mo 0.00 1.73 -11.64; Mo 4.45 -0.96 -10.87; Mo 4.45 -1.07 10.93; Mo 2.23 -3.00 -11.64; Mo -2.23 -3.00 -11.64; Mo 2.22 -3.09 11.63; Mo -2.23 -3.09 11.63; Mo 2.22 -0.43 -12.26; Mo -2.23 -0.43 -12.26; Mo 2.22 -0.54 12.31; Mo -2.23 -0.54 12.31; Mo 4.45 1.63 11.63; Mo 4.45 1.73 -11.64; Mo 0.00 4.30 -12.26; Mo 0.00 4.18 12.31; Mo 0.00 0.08 -13.64; Mo 0.00 -2.55 -13.42; Mo 4.45 4.30 -12.26; Mo 4.45 4.18 12.31; Mo 2.22 2.17 -13.42; Mo -2.23 2.17 -13.42; Mo 4.45 0.08 -13.64; Mo 4.45 -2.55 -13.42; Mo 2.22 -4.65 -13.64; Mo -2.23 -4.65 -13.64"}, "run_times": ["relaxations with the learned potential PET-MAD, which propose the guest's sites, 3 runs (128 to 144 atoms): 139 to 294 s each on 16 vCPUs (AMD EPYC).", "r²SCAN relaxation, 17 runs (128 to 145 atoms): 177 to 1,331 s each on 8 vCPUs (AMD EPYC, AMD EPYC 9755, Intel Xeon).", "r²SCAN single point, with a search for lower electronic states, in the DFT code, 8 runs (128 to 145 atoms): 340 to 1,479 s each on 16 vCPUs (AMD EPYC, Intel Xeon).", "r²SCAN single point, with a search for lower electronic states, in the DFT code, 4 runs (128 to 145 atoms): 34 to 110 s each on one H100.", "PBEsol stresses of the perfect crystal, for its lattice, in the DFT code (1 atoms): 5 s on 16 vCPUs (AMD EPYC).", "PBEsol single point, with a search for lower electronic states, in the DFT code, 2 runs (128 to 144 atoms): 483 to 821 s each on 16 vCPUs (Intel Xeon, Intel Xeon Platinum 8488C).", "PBEsol single point, with a search for lower electronic states, in the DFT code, 3 runs (128 to 144 atoms): 21 to 38 s each on one H200.", "RPBE stresses of the perfect crystal, for its lattice, in the DFT code (1 atoms): 4 s on 16 vCPUs (AMD EPYC).", "RPBE single point, with a search for lower electronic states, in the DFT code, 2 runs (128 to 144 atoms): 163 to 416 s each on 16 vCPUs (AMD EPYC).", "RPBE single point, with a search for lower electronic states, in the DFT code, 3 runs (128 to 145 atoms): 17 to 63 s each on one H100.", "r²SCAN single point, with a search for lower electronic states, in the DFT code (144 atoms): 48 s on one H200.", "RPBE single point, with a search for lower electronic states, in the DFT code, 2 runs (144 atoms): 33 to 40 s each on one H200.", "r²SCAN relaxation (144 atoms): 19 s on one H200.", "r²SCAN relaxation, 4 runs (144 to 145 atoms): 1,081 to 3,312 s each on 16 vCPUs (Intel Xeon).", "r²SCAN relaxation, 6 runs (144 to 145 atoms): 19 to 57 s each on one H100.", "PBEsol single point, with a search for lower electronic states, in the DFT code, 2 runs (144 to 145 atoms): 33 to 36 s each on one H100."]}